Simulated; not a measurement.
{"material": "P6₃/mmc V₂AlC(0001) on F-43m AlAs(110)", "family": "metals on semiconductors and insulators", "design": {"substrate": "AlAs", "film": "V2AlC", "fit": 1}, "method": "One abrupt interface between two stoichiometric slabs in vacuum, at 0 K, with the film strained to the substrate. Indices are on the axes of each space group's standard setting. Each crystal was relaxed beforehand in r²SCAN+rVV10 in VASP. The learned potential PET-MAD ranked its faces and endings, and with D3 chose the arrangement, and but for magnetic metals and some other magnets set the film's thinning and inner displacements and each slab's far face, which DFT holds as they are. r²SCAN+rVV10 in our DFT code (PAW, 480 eV, dipole correction) relaxed up to 6 Å on each side of the interface, and the same atoms of each slab alone, for up to three pairs of endings. The values are those of the pair with the highest work of separation less the cost of its two cuts, which is the potential's less what the bare slabs gain in DFT. Band edges are those of the unstrained bulk crystals in HSE06, plus any spin–orbit shift from r²SCAN in VASP, lined up by the atoms' potentials in each slab's middle, and followed to the interface along any field there.", "check_against_measurements": {"summary": "The barriers were compared with published measurements on 249 pairs, whatever face was measured and with a pair's two barriers related by its measured gap, and were 0.45 eV off for electrons and 0.53 for holes (root mean square), with the largest misses on wide gaps. Their differences between two substrates under one metal beat predicting none, though for electrons only narrowly without the gaps of over 5 eV, but those between two metals on one substrate didn't: they were 0.44 eV off against 0.38, though 70% of those measured at 0.2 eV or more had the right sign. The works were compared with those of 62 pairs, mostly from liquid drops on ceramics or glass and then raised by 28% (the median by which the solid metals' calculated surface energies exceed their liquids' measured surface tensions), and were 0.76 J/m² too high on average, most of all on nitrides, SiC and diamond, and their differences were worse than predicting none (1.04 against 0.54 J/m²). The dipole is unchecked. Where two metals' barriers were calculated to differ by 0.65 eV or more, the measured difference was typically a third of that, so a ranking of metals is the calculation's, and may not hold in real contacts. The 25 electron barriers that were calculated at 0.6 eV or less, with 1.5 eV or more for holes, were 0.5 eV too low on average. About a fifth of the library was added after this comparison: most of its magnets, ordered alloys and semimetals, every crystal of over 24 atoms, and those with Pr, Nd or a noble gas. Eleven electron barriers with those metals, seven of them Cr's, were then 0.77 eV off, or 0.43 without Cr on BN, which was 2.2 eV too low. Three more were stopped unfinished.", "properties": {"electron barrier": {"bar": "missed, with an error in a change of substrate of 0.63 eV, against a bar of 0.40 and 1.31 for predicting no change", "least_change_taken_as_resolved": "0.65 eV"}, "hole barrier": {"bar": "missed, with an error in a change of substrate of 0.80 eV, against a bar of 0.40 and 1.71 for predicting no change", "least_change_taken_as_resolved": "0.8 eV"}}, "failed": {"a barrier's change between two metals on one substrate": "an error of 0.44 eV, against a bar of 0.40 and 0.38 for predicting no change", "work of separation": "an error in a change of 1.04 J/m², against a bar of 0.45 and 0.54 for predicting no change"}}, "known_limit": "Against measurements of liquid metals on crystals with a gap, this method's works of separation did worse than predicting no change. They are those of ideal, clean faces, and can be many times the measured ones, above all on diamond, SiC and nitrides. Our DFT code often warns that a k-mesh, which is shifted off Γ, lacks the crystal's symmetry. For 107 bulk crystals with that warning, the HSE06 gaps were within 0.1 eV of VASP's. Its effect on the slabs is untested.", "warnings": ["Nothing tests how far the two crystals would react in time, or whether this interface could be grown. Other faces, endings or oxygen contents can give very different values."], "substrate": {"formula": "AlAs", "space_group": "F-43m", "lattice_lengths_A": [5.667, 5.667, 5.667], "face": "(110)", "cells_in_the_ending": 1, "outer_planes_before_relaxing": "AlAs, AlAs at 2.0 Å", "on_the_relaxed_bare_face": "each element's outermost atom lies at a depth of 0.0 Å for As and 0.7 Å for Al", "hse06_gap_eV": 1.98, "r2scan_rvv10_gap_without_spin_orbit_coupling_eV": 1.76, "spin_orbit_coupling_included": true, "bare_ionisation_energy_eV": 5.74, "bare_electron_affinity_eV": 3.76}, "film": {"formula": "V2AlC", "space_group": "P6_3/mmc", "lattice_lengths_A": [2.88, 2.88, 13.097], "face": "(0001)", "cells_in_the_ending": 1, "outer_planes_before_relaxing": "V, C at 1.1 Å, V at 2.3 Å", "on_the_relaxed_bare_face": "each element's outermost atom lies at a depth of 0.0 Å for V, 1.1 Å for C and 4.4 Å for Al", "note": "The lattice lengths are the unstrained crystal's, and the bare levels the strained film's.", "bare_work_function_eV": 4.93}, "fit": "16 cells of V₂AlC(0001) on 5 of AlAs(110), with [11-20] along [001], in 113.6 Å² and 218 atoms; the film is strained by +0.4% and −1.6% in the plane and +0.4% along its normal", "values": {"electron_barrier_eV": 0.53, "hole_barrier_eV": 1.45, "work_of_separation_J_per_m2": 2.88, "shortest_distance_across_A": 2.36, "interface_dipole_eV": 0.64}, "standard_errors": {}, "definitions": {"electron_barrier_eV": "The substrate's conduction edge less the Fermi level.", "hole_barrier_eV": "The Fermi level less the substrate's valence edge.", "work_of_separation_J_per_m2": "The energy to part the interface into two relaxed slabs, with the film still strained.", "shortest_distance_across_A": "The shortest distance between an atom of the substrate and one of the film.", "interface_dipole_eV": "How far joining raises the film's levels against the substrate's, from where a common vacuum level puts them."}, "search": ["the learned potential PET-MAD, with D3's dispersion, relaxed 32 placings of 2 pairs of endings, and has a work of separation of 3.19 J/m² for this one", "AlAs ends, before relaxing and in one cell of its face, in AlAs, AlAs at 2.0 Å", "V₂AlC ends, before relaxing and in one cell of its face, in V, C at 1.1 Å, V at 2.3 Å"], "other_endings": [], "bonding": "shortest distance across 2.36 Å (V–As, the film's atom first); contacts within 1.17 times their covalent radii and 0.7 Å of both atoms' shortest: V–As 13.2 per nm² at 2.36–2.80 Å, V–Al 12.3 per nm² at 2.48–3.19 Å", "structure": {"cell_A": [[0.0, 5.667, 0.0], [-20.037, 0.0, 0.0], [0.0, 0.0, 43.2]], "symbols": "Al As Al As Al As Al As Al As Al As Al As Al As Al As Al As Al As Al As Al As Al As Al As Al As Al As Al As Al As Al As Al As Al As Al As Al As Al As Al As Al As Al As Al As Al As Al As Al As Al As Al As Al As Al As Al As Al As Al As Al As Al As Al As Al As Al As Al As Al V C V Al V C V Al V C V Al V C V Al V C V Al V C V Al V C V Al V C V Al V C V Al V C V Al V C V Al V C V Al V C V Al V C V Al V C V Al V C V Al V C V Al V C V Al V C V Al V C V Al V C V Al V C V Al V C V Al V C V Al V C V Al V C V Al V C V Al V C V Al V C V Al V C V Al V C V Al V C V", "substrate_atoms": 90, "positions_from_the_learned_potential_A": [[-16.03, 5.24, 7.54], [-14.03, 4.08, 6.86], [-14.02, 2.85, 8.98], [-16.03, 1.43, 9.1], [-16.03, 5.65, 11.1], [-14.02, 4.22, 11.06], [-14.03, 2.83, 13.08], [-16.03, 1.42, 13.08], [-16.03, 0.0, 15.09], [-14.03, 4.25, 15.09], [-14.03, 2.83, 17.09], [-16.03, 1.42, 17.09], [-15.97, 5.63, 19.03], [-13.98, 4.25, 19.13], [-14.1, 2.92, 21.19], [-16.03, 1.42, 20.97], [-16.39, 0.65, 23.21], [-14.25, 4.29, 23.29], [-12.03, 5.24, 7.54], [-10.02, 4.08, 6.86], [-10.02, 2.85, 8.98], [-12.02, 1.43, 9.1], [-12.02, 5.65, 11.1], [-10.02, 4.22, 11.06], [-10.02, 2.83, 13.08], [-12.02, 1.42, 13.08], [-12.02, 0.0, 15.09], [-10.02, 4.25, 15.09], [-10.02, 2.83, 17.09], [-12.02, 1.42, 17.09], [-12.02, 0.06, 19.13], [-10.03, 4.28, 19.14], [-10.02, 2.88, 21.15], [-12.07, 1.48, 21.19], [-11.93, 0.15, 23.24], [-9.77, 4.2, 23.26], [-8.02, 5.24, 7.54], [-6.01, 4.08, 6.86], [-6.01, 2.85, 8.98], [-8.02, 1.43, 9.1], [-8.01, 5.65, 11.1], [-6.01, 4.22, 11.06], [-6.01, 2.83, 13.08], [-8.01, 1.42, 13.08], [-8.01, 0.0, 15.09], [-6.01, 4.25, 15.09], [-6.01, 2.83, 17.09], [-8.01, 1.42, 17.09], [-8.03, 0.03, 19.09], [-6.04, 4.26, 19.09], [-5.96, 2.92, 21.11], [-7.98, 1.49, 21.09], [-7.84, 0.26, 23.17], [-5.89, 4.22, 23.23], [-4.01, 5.24, 7.54], [-2.01, 4.08, 6.86], [-2.0, 2.85, 8.98], [-4.01, 1.43, 9.1], [-4.01, 5.65, 11.1], [-2.0, 4.22, 11.06], [-2.0, 2.83, 13.08], [-4.01, 1.42, 13.08], [-4.01, 0.0, 15.09], [-2.0, 4.25, 15.09], [-2.0, 2.83, 17.09], [-4.01, 1.42, 17.09], [-4.03, 5.62, 19.02], [-2.02, 4.22, 19.13], [-1.99, 2.69, 21.03], [-4.05, 1.4, 20.96], [-3.93, 0.61, 23.22], [-2.01, 3.09, 23.42], [-0.0, 5.24, 7.54], [-18.04, 4.08, 6.86], [-18.03, 2.85, 8.98], [-0.0, 1.43, 9.1], [-20.04, 5.65, 11.1], [-18.03, 4.22, 11.06], [-18.03, 2.83, 13.08], [0.0, 1.42, 13.08], [0.0, 0.0, 15.09], [-18.03, 4.25, 15.09], [-18.03, 2.83, 17.09], [-20.04, 1.42, 17.09], [-0.01, 5.57, 18.98], [-18.0, 4.28, 19.06], [-18.06, 2.74, 20.9], [-20.02, 1.31, 20.92], [-19.48, 1.09, 23.26], [-18.17, 3.27, 23.3], [-6.9, 0.1, 36.34], [-7.74, 1.52, 34.13], [-8.58, 0.1, 33.0], [-6.92, 0.1, 31.86], [-7.76, 1.52, 29.71], [-6.91, 0.07, 27.56], [-8.57, 0.07, 26.44], [-7.76, 1.5, 25.41], [-4.39, 4.35, 36.34], [-5.24, 0.1, 34.13], [-6.08, 4.35, 33.0], [-4.41, 4.35, 31.86], [-5.26, 0.1, 29.71], [-4.41, 4.34, 27.54], [-6.09, 4.32, 26.43], [-5.29, 0.06, 25.28], [-6.9, 2.94, 36.34], [-7.74, 4.35, 34.13], [-8.58, 2.93, 33.0], [-6.92, 2.93, 31.86], [-7.76, 4.35, 29.71], [-6.93, 2.93, 27.56], [-8.61, 2.93, 26.44], [-7.76, 4.31, 25.22], [-4.39, 1.52, 36.34], [-5.24, 2.93, 34.13], [-6.08, 1.52, 33.0], [-4.41, 1.52, 31.86], [-5.26, 2.93, 29.71], [-4.42, 1.53, 27.54], [-6.09, 1.5, 26.43], [-5.29, 2.92, 25.27], [-1.89, 0.1, 36.34], [-2.73, 1.52, 34.13], [-3.57, 0.1, 33.0], [-1.91, 0.1, 31.86], [-2.75, 1.52, 29.71], [-1.92, 0.11, 27.56], [-3.6, 0.11, 26.45], [-2.73, 1.52, 25.3], [-19.42, 4.35, 36.34], [-0.23, 0.1, 34.13], [-1.07, 4.35, 33.0], [-19.44, 4.35, 31.86], [-0.25, 0.1, 29.71], [-19.45, 4.35, 27.55], [-1.08, 4.33, 26.42], [-0.24, 0.1, 25.4], [-1.89, 2.94, 36.34], [-2.73, 4.35, 34.13], [-3.57, 2.93, 33.0], [-1.91, 2.93, 31.86], [-2.75, 4.35, 29.71], [-1.91, 2.93, 27.54], [-3.59, 2.95, 26.37], [-2.73, 4.4, 25.3], [-19.42, 1.52, 36.34], [-0.23, 2.93, 34.13], [-1.07, 1.52, 33.0], [-19.44, 1.52, 31.86], [-0.25, 2.93, 29.71], [-19.43, 1.55, 27.55], [-1.05, 1.54, 26.41], [-0.19, 2.94, 25.2], [-16.91, 0.1, 36.34], [-17.76, 1.52, 34.13], [-18.6, 0.1, 33.0], [-16.93, 0.1, 31.86], [-17.78, 1.52, 29.71], [-16.92, 0.1, 27.54], [-18.61, 0.13, 26.45], [-17.75, 1.54, 25.27], [-14.41, 4.35, 36.34], [-15.26, 0.1, 34.13], [-16.1, 4.35, 33.0], [-14.43, 4.35, 31.86], [-15.27, 0.1, 29.71], [-14.43, 4.35, 27.56], [-16.08, 4.34, 26.37], [-15.21, 0.08, 25.3], [-16.91, 2.94, 36.34], [-17.76, 4.35, 34.13], [-18.6, 2.93, 33.0], [-16.93, 2.93, 31.86], [-17.78, 4.35, 29.71], [-16.92, 2.95, 27.53], [-18.58, 2.96, 26.42], [-17.78, 4.42, 25.29], [-14.41, 1.52, 36.34], [-15.26, 2.93, 34.13], [-16.1, 1.52, 33.0], [-14.43, 1.52, 31.86], [-15.27, 2.93, 29.71], [-14.42, 1.51, 27.56], [-16.08, 1.51, 26.42], [-15.21, 2.9, 25.26], [-11.91, 0.1, 36.34], [-12.75, 1.52, 34.13], [-13.59, 0.1, 33.0], [-11.92, 0.1, 31.86], [-12.77, 1.52, 29.71], [-11.9, 0.08, 27.57], [-13.55, 0.1, 26.44], [-12.71, 1.53, 25.38], [-9.4, 4.35, 36.34], [-10.25, 0.1, 34.13], [-11.09, 4.35, 33.0], [-9.42, 4.35, 31.86], [-10.26, 0.1, 29.71], [-9.42, 4.35, 27.56], [-11.07, 4.34, 26.41], [-10.24, 0.09, 25.27], [-11.91, 2.94, 36.34], [-12.75, 4.35, 34.13], [-13.59, 2.93, 33.0], [-11.92, 2.93, 31.86], [-12.77, 4.35, 29.71], [-11.93, 2.94, 27.57], [-13.6, 2.94, 26.44], [-12.75, 4.35, 25.31], [-9.4, 1.52, 36.34], [-10.25, 2.93, 34.13], [-11.09, 1.52, 33.0], [-9.42, 1.52, 31.86], [-10.26, 2.93, 29.71], [-9.43, 1.5, 27.57], [-11.09, 1.5, 26.47], [-10.25, 2.9, 25.32]], "relaxed_positions_A": [[-16.03, 5.24, 7.54], [-14.03, 4.08, 6.86], [-14.02, 2.85, 8.98], [-16.03, 1.43, 9.1], [-16.03, 5.65, 11.1], [-14.02, 4.22, 11.06], [-14.03, 2.83, 13.08], [-16.03, 1.42, 13.08], [-16.03, 0.0, 15.09], [-14.03, 4.25, 15.09], [-14.03, 2.83, 17.09], [-16.03, 1.42, 17.09], [-15.97, 5.64, 19.05], [-13.99, 4.23, 19.13], [-14.1, 2.92, 21.23], [-16.04, 1.43, 20.97], [-16.44, 0.65, 23.23], [-14.27, 4.26, 23.33], [-12.03, 5.24, 7.54], [-10.02, 4.08, 6.86], [-10.02, 2.85, 8.98], [-12.02, 1.43, 9.1], [-12.02, 5.65, 11.1], [-10.02, 4.22, 11.06], [-10.02, 2.83, 13.08], [-12.02, 1.42, 13.08], [-12.02, 0.0, 15.09], [-10.02, 4.25, 15.09], [-10.02, 2.83, 17.09], [-12.02, 1.42, 17.09], [-12.03, 0.05, 19.14], [-10.04, 4.27, 19.15], [-10.03, 2.87, 21.2], [-12.07, 1.48, 21.18], [-11.91, 0.18, 23.26], [-9.77, 4.21, 23.29], [-8.02, 5.24, 7.54], [-6.01, 4.08, 6.86], [-6.01, 2.85, 8.98], [-8.02, 1.43, 9.1], [-8.01, 5.65, 11.1], [-6.01, 4.22, 11.06], [-6.01, 2.83, 13.08], [-8.01, 1.42, 13.08], [-8.01, 0.0, 15.09], [-6.01, 4.25, 15.09], [-6.01, 2.83, 17.09], [-8.01, 1.42, 17.09], [-8.02, 0.02, 19.11], [-6.04, 4.24, 19.1], [-5.97, 2.89, 21.16], [-7.99, 1.49, 21.09], [-7.82, 0.29, 23.18], [-5.91, 4.23, 23.26], [-4.01, 5.24, 7.54], [-2.01, 4.08, 6.86], [-2.0, 2.85, 8.98], [-4.01, 1.43, 9.1], [-4.01, 5.65, 11.1], [-2.0, 4.22, 11.06], [-2.0, 2.83, 13.08], [-4.01, 1.42, 13.08], [-4.01, 0.0, 15.09], [-2.0, 4.25, 15.09], [-2.0, 2.83, 17.09], [-4.01, 1.42, 17.09], [-4.04, 5.62, 19.04], [-2.03, 4.21, 19.11], [-1.99, 2.68, 21.03], [-4.04, 1.38, 20.98], [-3.8, 0.5, 23.23], [-2.02, 3.14, 23.42], [-0.0, 5.24, 7.54], [-18.04, 4.08, 6.86], [-18.03, 2.85, 8.98], [-0.0, 1.43, 9.1], [-20.04, 5.65, 11.1], [-18.03, 4.22, 11.06], [-18.03, 2.83, 13.08], [0.0, 1.42, 13.08], [0.0, 0.0, 15.09], [-18.03, 4.25, 15.09], [-18.03, 2.83, 17.09], [-20.04, 1.42, 17.09], [-0.01, 5.56, 18.99], [-18.0, 4.27, 19.05], [-18.09, 2.73, 20.91], [-20.03, 1.29, 20.93], [-19.5, 1.05, 23.28], [-18.25, 3.28, 23.31], [-6.89, 0.12, 36.35], [-7.74, 1.53, 34.14], [-8.58, 0.12, 33.02], [-6.91, 0.12, 31.88], [-7.76, 1.53, 29.72], [-6.91, 0.1, 27.56], [-8.57, 0.1, 26.44], [-7.75, 1.55, 25.41], [-4.39, 4.37, 36.35], [-5.24, 0.12, 34.14], [-6.08, 4.37, 33.02], [-4.41, 4.37, 31.88], [-5.25, 0.12, 29.72], [-4.4, 4.36, 27.56], [-6.08, 4.34, 26.44], [-5.25, 0.07, 25.3], [-6.89, 2.96, 36.35], [-7.74, 4.37, 34.14], [-8.58, 2.95, 33.02], [-6.91, 2.95, 31.88], [-7.76, 4.37, 29.72], [-6.92, 2.95, 27.57], [-8.6, 2.96, 26.45], [-7.77, 4.34, 25.24], [-4.39, 1.54, 36.35], [-5.24, 2.95, 34.14], [-6.08, 1.54, 33.02], [-4.41, 1.54, 31.88], [-5.25, 2.95, 29.72], [-4.41, 1.55, 27.55], [-6.07, 1.51, 26.42], [-5.29, 2.94, 25.3], [-1.89, 0.12, 36.35], [-2.73, 1.53, 34.14], [-3.57, 0.12, 33.02], [-1.9, 0.12, 31.88], [-2.75, 1.53, 29.72], [-1.92, 0.13, 27.58], [-3.59, 0.14, 26.45], [-2.7, 1.53, 25.3], [-19.42, 4.37, 36.35], [-0.23, 0.12, 34.14], [-1.07, 4.37, 33.02], [-19.44, 4.37, 31.88], [-0.24, 0.12, 29.72], [-19.43, 4.37, 27.57], [-1.08, 4.35, 26.44], [-0.23, 0.12, 25.45], [-1.89, 2.96, 36.35], [-2.73, 4.37, 34.14], [-3.57, 2.95, 33.02], [-1.9, 2.95, 31.88], [-2.75, 4.37, 29.72], [-1.91, 2.95, 27.55], [-3.58, 2.97, 26.37], [-2.71, 4.43, 25.31], [-19.42, 1.54, 36.35], [-0.23, 2.95, 34.14], [-1.07, 1.54, 33.02], [-19.44, 1.54, 31.88], [-0.24, 2.95, 29.72], [-19.42, 1.57, 27.57], [-1.05, 1.56, 26.43], [-0.2, 2.96, 25.21], [-16.91, 0.12, 36.35], [-17.76, 1.53, 34.14], [-18.6, 0.12, 33.02], [-16.93, 0.12, 31.88], [-17.78, 1.53, 29.72], [-16.92, 0.12, 27.55], [-18.59, 0.16, 26.45], [-17.74, 1.58, 25.27], [-14.41, 4.37, 36.35], [-15.26, 0.12, 34.14], [-16.09, 4.37, 33.02], [-14.43, 4.37, 31.88], [-15.27, 0.12, 29.72], [-14.43, 4.38, 27.57], [-16.07, 4.36, 26.36], [-15.2, 0.12, 25.32], [-16.91, 2.96, 36.35], [-17.76, 4.37, 34.14], [-18.6, 2.95, 33.02], [-16.93, 2.95, 31.88], [-17.78, 4.37, 29.72], [-16.9, 2.97, 27.54], [-18.58, 2.98, 26.43], [-17.78, 4.42, 25.31], [-14.41, 1.54, 36.35], [-15.26, 2.95, 34.14], [-16.09, 1.54, 33.02], [-14.43, 1.54, 31.88], [-15.27, 2.95, 29.72], [-14.43, 1.53, 27.57], [-16.09, 1.52, 26.43], [-15.19, 2.91, 25.29], [-11.9, 0.12, 36.35], [-12.75, 1.53, 34.14], [-13.59, 0.12, 33.02], [-11.92, 0.12, 31.88], [-12.77, 1.53, 29.72], [-11.9, 0.1, 27.57], [-13.55, 0.12, 26.43], [-12.71, 1.57, 25.37], [-9.4, 4.37, 36.35], [-10.25, 0.12, 34.14], [-11.09, 4.37, 33.02], [-9.42, 4.37, 31.88], [-10.26, 0.12, 29.72], [-9.41, 4.37, 27.57], [-11.07, 4.35, 26.4], [-10.21, 0.12, 25.28], [-11.9, 2.96, 36.35], [-12.75, 4.37, 34.14], [-13.59, 2.95, 33.02], [-11.92, 2.95, 31.88], [-12.77, 4.37, 29.72], [-11.91, 2.95, 27.57], [-13.59, 2.97, 26.46], [-12.75, 4.36, 25.33], [-9.4, 1.54, 36.35], [-10.25, 2.95, 34.14], [-11.09, 1.54, 33.02], [-9.42, 1.54, 31.88], [-10.26, 2.95, 29.72], [-9.43, 1.52, 27.58], [-11.08, 1.5, 26.45], [-10.24, 2.89, 25.32]], "largest_force_eV_per_A": 0.042}, "run_times": ["structure search with the learned potential PET-MAD and D3 (218 atoms): 563 s on 16 vCPUs (AMD EPYC).", "r²SCAN+rVV10 potentials and edges of a bulk crystal in our DFT code (2 atoms): 4 s on 16 vCPUs (AMD EPYC).", "HSE06 band edges of a bulk crystal in our DFT code (2 atoms): 6 s on 16 vCPUs (AMD EPYC).", "r²SCAN+rVV10 relaxation of a slab in our DFT code, 3 runs (90 to 218 atoms): 92 to 1,176 s each on 16 vCPUs (AMD EPYC).", "r²SCAN+rVV10 single point of a slab in our DFT code, 3 runs (90 to 218 atoms): 93 to 572 s each on 16 vCPUs (AMD EPYC)."]}